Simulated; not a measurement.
{"property": "local vibrational modes of a defect", "host": "SiGe, ordered as zinc blende (the real alloy is random)", "formula": "SiGe", "defect": "P on a site of Ge paired with an interstitial O", "symbol": "P_Ge–O_i", "charge": "-1", "space_group_of_the_host": "F-43m", "series": ["Local modes of an interstitial O paired with another defect, in SiGe, ordered as zinc blende (the real alloy is random)", "Local modes of P_Ge–O_i in SiGe, ordered as zinc blende (the real alloy is random), by charge", "Local modes of P_Ge–O_i(-1) across hosts"], "method": "Every value is calculated by DFT, and not measured, in the plane-wave PAW program VASP 6.6.1, and is in the meta-GGA r²SCAN unless it's under another method's name. The cell has 64 sites, on the lattice of r²SCAN in our DFT code, with a shifted 2×2×2 k-mesh, a cutoff of 500 eV and the PAW files Ge_d, O_GW_new, P_GW and Si. Its charge has a uniform background, and its forces no correction for that. Each run began with a rough one in PBEsol, from neutral atoms, whose mismatch in charge can set off a BRMIX warning there. The form and spin that it starts from were the lowest at this charge in HSE06, in a search of many sites, shapes and spins in our DFT code, on an earlier build, in which this charge is stable for some Fermi levels. That leaves out states whose carrier spreads into the host's bands. Such a search misses a lower form in about 4% of cases. r²SCAN relaxed that start, and moved each light atom (O#1 and P#2) by ±0.02 Å along three axes. The other force constants began as the perfect supercell's in r²SCAN, with guessed springs for new bonds. Those that a local mode needs were then calculated, by further moves along it, until at least 95% of it lay along calculated moves. That analysis is by our own code. To compare methods, r²SCAN, the screened hybrid HSE06 and the GGAs PBEsol and RPBE were each set to relax the defect in a cell of 64 sites with one k-point, and to move it there along the highest of those modes, up to three (only the highest of a degenerate set), allowing for a small change in their shape. All keep that one lattice. Each method's own would change its values. There is no dispersion term, spin–orbit coupling, temperature or zero-point expansion of the lattice.", "lab_check": "For modes of heavier atoms, r²SCAN passed a check against 45 measured lines in semiconductors, with none in an oxide. It found no mode for one. Its harmonic values of the rest were 2.0% off on average and 9% at worst, and its changes between defects in one host were 8% off, with the right sign in 269 of the 270 that were over 3%. HSE06 was about 2% off, and PBEsol and RPBE 3 to 4% too low. Over both H and heavier atoms, 45 isotope shifts were 4.6% off. Most of the measured lines were read in abstracts, reviews and tables, and no mode in a gap of the host's bands was among them.", "known_error": "No larger cell was tried in this host. In silicon, a cell of this size with this k-mesh mostly gave wavenumbers up to 3% lower than one of 216 sites, and another structure for H beside Pt or Ag. Harder PAW files at 950 eV changed 115 defects' modes by 0.5% on average and 7% at most. Moving every atom changed three defects' by at most 0.2%. A mode near a band's edge can count as local in one cell and not in another, and one can be missed if it's weakly localised, above all in a gap, or if it lies mostly on a displaced neighbour. Under 1,000 cm⁻¹ HSE06's values, which come from its forces, are now and then rough. ", "definitions": "A local mode here lies outside the perfect crystal's phonon bands (over 1% above their top, or in a gap and 2.5% clear of them), and has at least 30% of its kinetic energy on the light atoms and their neighbours. The defect's other atoms may have modes of their own, which are given apart, and only where they were calculated and lie over 2% above the bands. The point group is that of the atoms within about 3 Å of the defect, to 0.05 Å. Modes that it makes degenerate are given as one, at their mean, since the cell's shape and its k-points can split them, and can lower the point group too. Wavenumbers are harmonic unless they're called anharmonic, and are for each element's commonest isotope. Whether a mode shows in infrared absorption or Raman scattering isn't calculated. A light atom's force constants and own wavenumbers are with every other atom held, along its three principal axes, and aren't lines of a spectrum. Its quartiles are those of the wavenumbers among which its kinetic energy along that axis is shared once all atoms move. Inside the host's bands these are rough, since they rest mostly on the perfect crystal's force constants, and are no sharp lines. A small v is a vacancy.", "notes": ["The perfect host's force constants were calculated with the PAW file Ge_d_GW in place of Ge_d."], "structure_in_r²SCAN": {"shape": "One O lies between the sites, with 2 Si at 1.72 Å. One P lies 0.30 Å from a 4-fold site of Ge, with 4 Si at 2.28 to 2.40 Å and 1 O at 2.58 Å. Those two atoms are 2.58 Å apart.", "point_group": "C2v", "atoms_Å": {"O#1": "0.000 0.000 0.000", "P#2": "2.584 -0.001 0.000", "Si#3": "0.751 -1.097 1.096", "Si#4": "0.751 1.097 -1.097", "Si#5": "3.769 1.378 1.379", "Si#6": "3.769 -1.379 -1.378"}, "largest_force_left_eV/Å": 0.008}, "electrons_in_r²SCAN": {"net_spin_μB": 0, "least_gap_within_one_spin_at_the_k_point_eV": 1.17, "energies_of_other_net_spins_above_it_unrelaxed_with_64_sites_and_one_k_point_eV": {"2 μB": 1.17}}, "top_of_the_host's_phonon_bands_in_r²SCAN": "416 cm⁻¹, from the force constants of a perfect cell of 216 sites.", "local_modes": [{"r²SCAN_wavenumber_cm⁻¹": 723, "degeneracy": 1, "lies": "74% above the host's phonon bands", "motion": "O#1 moves to and fro between Si#3 and Si#4, lengthening one distance as it shortens the other: an asymmetric stretch.", "shares_of_its_kinetic_energy": {"O#1": 0.8, "Si#3": 0.1, "Si#4": 0.1}, "moves_for_a_longest_of_1": {"O#1": "0.00 0.71 -0.71", "Si#3": "0.08 -0.18 0.18", "Si#4": "-0.07 -0.18 0.18"}, "changes_of_bonds_with_those_moves": {"O#1–Si#3": 1.17, "O#1–Si#4": -1.16, "P#2–Si#3": 0.12, "P#2–Si#4": -0.12}, "direction_of_O#1's_move": "0° from a ⟨110⟩ direction", "isotopes_in_r²SCAN": [{"change": "¹⁸O in place of ¹⁶O at O#1", "wavenumber_cm⁻¹": 690, "shift_cm⁻¹": -32.7}], "by_method_with_64_sites_and_one_k_point_cm⁻¹": {"r²SCAN": 722, "HSE06": 726, "PBEsol": 678, "RPBE": 666}, "methods'_range_as_%_of_their_mean": 8.7}, {"r²SCAN_wavenumber_cm⁻¹": 575, "degeneracy": 1, "lies": "38% above the host's phonon bands", "shares_of_its_kinetic_energy": {"O#1": 0.49, "Si#4": 0.21, "Si#3": 0.21, "P#2": 0.07}, "moves_for_a_longest_of_1": {"O#1": "-1.00 0.00 0.00", "P#2": "0.27 0.00 0.00", "Si#3": "0.22 -0.31 0.31", "Si#4": "0.22 0.31 -0.31", "Si#5": "-0.04 -0.04 -0.04", "Si#6": "-0.04 0.04 0.04"}, "changes_of_bonds_with_those_moves": {"O#1–Si#3": 0.92, "O#1–Si#4": 0.93, "P#2–Si#6": -0.2, "P#2–Si#5": -0.2, "P#2–Si#3": 0.32, "P#2–Si#4": 0.32, "O#1–P#2": 1.27}, "direction_of_O#1's_move": "0° from a ⟨100⟩ direction", "isotopes_in_r²SCAN": [{"change": "¹⁸O in place of ¹⁶O at O#1", "wavenumber_cm⁻¹": 559, "shift_cm⁻¹": -15.6}], "by_method_with_64_sites_and_one_k_point_cm⁻¹": {"r²SCAN": 574, "HSE06": 584, "PBEsol": 549, "RPBE": 547}, "methods'_range_as_%_of_their_mean": 6.6}, {"r²SCAN_wavenumber_cm⁻¹": 460, "degeneracy": 1, "lies": "11% above the host's phonon bands", "shares_of_its_kinetic_energy": {"P#2": 0.43, "Si#5": 0.18, "Si#6": 0.18, "Si#3": 0.07, "Si#4": 0.07}, "moves_for_a_longest_of_1": {"O#1": "0.00 -0.21 -0.21", "P#2": "-0.01 -0.71 -0.71", "Si#3": "0.00 0.30 0.30", "Si#4": "0.00 0.30 0.30", "Si#5": "0.29 0.44 0.45", "Si#6": "-0.28 0.44 0.44"}, "changes_of_bonds_with_those_moves": {"P#2–Si#6": -1.53, "P#2–Si#5": 1.54}, "direction_of_P#2's_move": "0° from a ⟨110⟩ direction", "by_method_with_64_sites_and_one_k_point_cm⁻¹": {"r²SCAN": 465, "HSE06": 474, "PBEsol": 451, "RPBE": 460}, "methods'_range_as_%_of_their_mean": 5.1}, {"r²SCAN_wavenumber_cm⁻¹": 432, "degeneracy": 1, "lies": "4% above the host's phonon bands", "shares_of_its_kinetic_energy": {"P#2": 0.36, "Si#6": 0.18, "Si#5": 0.18, "Si#4": 0.06, "Si#3": 0.06}, "moves_for_a_longest_of_1": {"O#1": "0.07 0.00 0.00", "P#2": "-1.00 0.01 0.01", "Si#3": "0.34 -0.16 0.19", "Si#4": "0.35 0.17 -0.18", "Si#5": "0.62 0.28 0.30", "Si#6": "0.63 -0.30 -0.30"}, "changes_of_bonds_with_those_moves": {"O#1–Si#3": 0.34, "O#1–Si#4": 0.35, "P#2–Si#6": 1.21, "P#2–Si#5": 1.18, "P#2–Si#3": -0.87, "P#2–Si#4": -0.87, "O#1–P#2": -1.07}, "direction_of_P#2's_move": "0° from a ⟨100⟩ direction"}, {"r²SCAN_wavenumber_cm⁻¹": 423, "degeneracy": 1, "lies": "2% above the host's phonon bands", "motion": "It's mostly a motion of other atoms, with under a tenth of its kinetic energy on O#1 and P#2.", "shares_of_its_kinetic_energy": {"Si#4": 0.2, "Si#3": 0.2, "Si#5": 0.06, "Si#6": 0.06}, "moves_for_a_longest_of_1": {"Si#3": "-0.03 0.70 0.72", "Si#4": "-0.01 -0.70 -0.71", "Si#5": "-0.01 -0.40 0.39", "Si#6": "-0.01 0.37 -0.37"}}, {"r²SCAN_wavenumber_cm⁻¹": 320, "degeneracy": 1, "lies": "in the gap between the host's phonon bands, from 244 to 345 cm⁻¹", "shares_of_its_kinetic_energy": {"Si#5": 0.17, "Si#6": 0.17, "O#1": 0.16, "Si#3": 0.13, "Si#4": 0.12, "P#2": 0.07}, "moves_for_a_longest_of_1": {"O#1": "-1.00 0.01 0.00", "P#2": "0.48 0.00 0.01", "Si#3": "-0.32 0.42 -0.40", "Si#4": "-0.32 -0.42 0.40", "Si#5": "0.34 0.50 0.49", "Si#6": "0.32 -0.49 -0.50"}, "changes_of_bonds_with_those_moves": {"O#1–Si#3": -0.22, "O#1–Si#4": -0.22, "P#2–Si#6": 0.52, "P#2–Si#5": 0.52, "P#2–Si#3": 0.23, "P#2–Si#4": 0.24, "O#1–P#2": 1.48}, "isotopes_in_r²SCAN": [{"change": "¹⁸O in place of ¹⁶O at O#1", "wavenumber_cm⁻¹": 317, "shift_cm⁻¹": -3.3}]}, {"r²SCAN_wavenumber_cm⁻¹": 270, "degeneracy": 1, "lies": "in the gap between the host's phonon bands, from 244 to 345 cm⁻¹", "shares_of_its_kinetic_energy": {"P#2": 0.49, "Si#4": 0.1, "Si#3": 0.1, "O#1": 0.03}, "moves_for_a_longest_of_1": {"O#1": "0.01 0.27 -0.24", "P#2": "0.01 -0.70 0.71", "Si#3": "-0.42 0.16 -0.15", "Si#4": "0.42 0.16 -0.16", "Si#5": "0.00 -0.08 0.09", "Si#6": "0.00 -0.08 0.09"}, "changes_of_bonds_with_those_moves": {"P#2–Si#3": -0.46, "P#2–Si#4": 0.48}, "direction_of_P#2's_move": "1° from a ⟨110⟩ direction", "isotopes_in_r²SCAN": [{"change": "¹⁸O in place of ¹⁶O at O#1", "wavenumber_cm⁻¹": 269, "shift_cm⁻¹": -0.5}]}, {"r²SCAN_wavenumber_cm⁻¹": 263, "degeneracy": 1, "lies": "in the gap between the host's phonon bands, from 244 to 345 cm⁻¹", "shares_of_its_kinetic_energy": {"O#1": 0.3, "P#2": 0.07, "Si#5": 0.04, "Si#6": 0.04}, "moves_for_a_longest_of_1": {"O#1": "0.00 -0.70 -0.71", "P#2": "0.00 -0.26 -0.24", "Si#3": "-0.01 -0.04 -0.05", "Si#4": "0.01 -0.04 -0.04", "Si#5": "-0.09 -0.19 -0.18", "Si#6": "0.09 -0.19 -0.18"}, "direction_of_O#1's_move": "0° from a ⟨110⟩ direction", "isotopes_in_r²SCAN": [{"change": "¹⁸O in place of ¹⁶O at O#1", "wavenumber_cm⁻¹": 259, "shift_cm⁻¹": -4.1}]}], "light_atoms_in_r²SCAN": [{"atom": "O#1", "neighbours_Å": {"Si#3": 1.723, "Si#4": 1.724}, "angle_between_them_°": 128, "principal_axes": [{"axis": "0.00 -0.71 0.71", "force_constant_eV/Å²": 25.0, "own_wavenumber_cm⁻¹": 652, "quartiles_cm⁻¹": [720, 720, 720]}, {"axis": "-1.00 0.00 0.00", "force_constant_eV/Å²": 12.1, "own_wavenumber_cm⁻¹": 454, "quartiles_cm⁻¹": [320, 420, 570]}, {"axis": "0.00 0.71 0.71", "force_constant_eV/Å²": 2.95, "own_wavenumber_cm⁻¹": 224, "quartiles_cm⁻¹": [130, 230, 260]}]}, {"atom": "P#2", "neighbours_Å": {"Si#6": 2.281, "Si#5": 2.282, "Si#3": 2.401, "Si#4": 2.401, "O#1": 2.584}, "principal_axes": [{"axis": "-1.00 0.00 0.00", "force_constant_eV/Å²": 14.6, "own_wavenumber_cm⁻¹": 358, "quartiles_cm⁻¹": [220, 380, 430]}, {"axis": "0.00 0.71 0.71", "force_constant_eV/Å²": 13.5, "own_wavenumber_cm⁻¹": 344, "quartiles_cm⁻¹": [170, 260, 460]}, {"axis": "0.00 0.71 -0.71", "force_constant_eV/Å²": 8.92, "own_wavenumber_cm⁻¹": 280, "quartiles_cm⁻¹": [210, 270, 270]}]}], "bonds_by_method_with_64_sites_and_one_k_point_Å": {"mean from O#1 to Si#3 and Si#4": {"r²SCAN": 1.724, "HSE06": 1.722, "PBEsol": 1.744, "RPBE": 1.752}, "mean from P#2 to Si#6 and Si#5": {"r²SCAN": 2.283, "HSE06": 2.284, "PBEsol": 2.291, "RPBE": 2.286}}, "host_crystal": {"primitive_cell_Å": ["2.7734 -2.7734 0.0000", "-2.7734 0.0000 -2.7734", "2.7734 2.7734 0.0000"], "supercell_matrices": {"64 sites": [[2, 4, 2], [2, 0, 2], [2, 0, -2]]}}, "run_times": ["r²SCAN relaxation, force constants and local modes, in VASP, in the small cell, on a 2×2×2 k-mesh (65 atoms): 7,873 s on 32 vCPUs (AMD EPYC).", "r²SCAN relaxation and displacements, in VASP, in the small cell (65 atoms): 924 s on 16 vCPUs (AMD EPYC).", "HSE06 relaxation and displacements, in VASP, in the small cell (65 atoms): 2,116 s on 32 vCPUs (AMD EPYC).", "PBEsol relaxation and displacements, in VASP, in the small cell (65 atoms): 492 s on 16 vCPUs (AMD EPYC).", "RPBE relaxation and displacements, in VASP, in the small cell (65 atoms): 592 s on 16 vCPUs (AMD EPYC).", "r²SCAN single point at another spin, in VASP, in the small cell (65 atoms): 163 s on 16 vCPUs (AMD EPYC)."]}